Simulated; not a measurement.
{"formula": "Y5Ni2As", "space_group": "I4/mcm", "property": "plasma frequency and Fermi velocity", "method": {"name": "r²SCAN", "program": "The DFT code and BoltzTraP2 26.3.1", "known_error": "In our tests on 28 metals, its plasma frequencies missed the measured ones by 13% in the median and were mostly too high, most of all in the magnets Fe and FeSn, at 1.7 and 2.6 times the measured."}, "notes": ["BoltzTraP2 interpolated the bands from 2555 irreducible k-points. The sums over the Fermi surface are at 300 K, without spin–orbit coupling. The plasma frequency is Drude's, unscreened. All electrons are taken to have one mean free path λ, which isn't calculated. Correlations that make electrons heavier are left out."], "values": {"plasma_frequency_eV": 1.95, "rms_fermi_velocity_1e5_m_per_s": 2.07, "resistivity_times_mean_free_path_1e-16_ohm_m2": 29.4, "lowest_plasma_frequency_eV": 1.78, "highest_plasma_frequency_eV": 2.03, "resistivity_times_mean_free_path_along_best_axis_1e-16_ohm_m2": 27.1, "resistivity_times_mean_free_path_along_worst_axis_1e-16_ohm_m2": 35.1}, "structure": {"cell": {"a": 7.55, "c": 12.936}, "sites": [["Y", "4c", 0, 0, 0], ["Y", "16l", 0.1589, 0.6589, 0.141], ["Ni", "8h", 0.3703, 0.8703, 0], ["As", "4a", 0, 0, 0.25]], "relaxed_in": "r²SCAN", "starting_structure": "a guess, made by putting other elements into another crystal's structure, and relaxing or resizing it with learned potentials"}, "ground_state": {"method": "r²SCAN", "program": "dft", "energy_above_hull_meV_per_atom": 59, "magnetic_order": "none"}, "notes_on_the_results": {"notes": ["The plasma frequency is 2.03 eV in the ab plane and 1.78 along c, with a root mean square of 1.95. On their own k-mesh, these sums have 0.78 states per eV and atom at the Fermi level.", "The resistivity times λ is 27.1 × 10⁻¹⁶ Ω m² in the ab plane and 35.1 along c, with a harmonic mean of 29.4."]}, "run_times": {"this_property": ["r²SCAN single point with band energies, 13 runs (16 atoms, 147 k-points): from 11 s (bands at 27 k-points) to 2.0 min (bands at 320 k-points) on 16 vCPUs (Intel Xeon), summing to 13 min.", "BoltzTraP2, band interpolation and Boltzmann transport, 6 runs (16 atoms, 8 bands): from 4 s (66 irreducible k-points) to 49 s (2,555 irreducible k-points) on 4 vCPUs (Intel Xeon), summing to 78 s.", "Together these used 3.5 vCPU-hours."]}}